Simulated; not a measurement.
{"formula": "CsAuBr6", "space_group": "P-1", "property": "effective masses", "method": {"name": "r²SCAN+rVV10 without spin–orbit coupling or phonons, as the bare bands' conductivity masses, averaged over each edge's carriers at 300 K", "program": "The DFT code and BoltzTraP2 26.3.1", "known_error": "We have no test on the edges of a gap that may lie between d levels, whose masses depend strongly on the functional."}, "notes": ["A carrier's mass is the harmonic mean over directions.", "The distance to the next band is the least at one k-point, among the states within 0.1 eV of the edge.", "Spin–orbit coupling on its heavy atoms can change the masses markedly.", "Coordinates of k are in the reciprocal axes of the conventional cell.", "The remaining notes are on the crystal's structure and ground state.", "In our tests on compounds of Rh, Ir, Pd, Pt or Au with oxygen or a halogen, the gap in r²SCAN+rVV10 was typically 30 to 50% narrower than HSE06's, which may itself be too wide."], "caution": "Some of these results are doubtful; see the notes after them.", "values": {"electron_mass_mₑ": 1.3, "electron_masses_by_direction_mₑ": {"at 18° from b": 0.71, "at 17° from [10−1]": 1.4, "at 32° from [111]": 11}, "electron_density_of_states_mass_mₑ": 2.7, "effective_density_of_conduction_states_at_300_K_per_cm3": 1.1e+20, "conduction_bottom_at": "near k = (−0.1, 0.48, 0.33)", "distance_to_the_next_conduction_band_eV": 0.85, "hole_mass_mₑ": 2.7, "hole_masses_by_direction_mₑ": {"at 12° from b": 1.4, "at 22° from [101]": 3.7, "at 26° from [10−1]": 6.4}, "hole_density_of_states_mass_mₑ": 4.2, "effective_density_of_valence_states_at_300_K_per_cm3": 2.1e+20, "valence_top_at": "near k = (0.44, 0, −0.31)", "distance_to_the_next_valence_band_eV": 0.01}, "structure": {"cell": {"a": 4.789, "b": 7.175, "c": 8.735, "alpha": 98.31, "beta": 91.5, "gamma": 113.99}, "sites": [["Cs", "1a", 0, 0, 0], ["Au", "1f", 0.5, 0, 0.5], ["Br", "2i", 0.2064, 0.5816, 0.1046], ["Br", "2i", 0.2998, 0.2358, 0.638], ["Br", "2i", 0.347, 0.7783, 0.6983]], "relaxed_in": "r²SCAN+rVV10", "starting_structure": "a guess, made by putting other elements into another crystal's structure, and relaxing or resizing it with learned potentials"}, "ground_state": {"method": "r²SCAN+rVV10", "program": "dft", "energy_above_hull_meV_per_atom": 4, "magnetic_order": "none"}, "notes_on_the_results": {"notes": ["The conduction band comes within 0.02 eV of its bottom at the zone-boundary point k = (0, 0.5, −0.5) too.", "HSE06 puts the conduction bottom at zone-boundary point k = (0, 0.5, −0.5), so the electrons' masses may differ from these.", "HSE06 puts the valence top at zone-boundary point k = (0.5, −0.5, 0), so the holes' masses may differ from these."]}, "run_times": {"this_property": ["r²SCAN+rVV10 single point with band energies, 5 runs (8 atoms, 40 k-points): from 7 s to 19 s (both of those: bands at 320 k-points) on 16 vCPUs, summing to 55 s.", "r²SCAN+rVV10 single point with band energies (8 atoms, 40 k-points, bands at 2 k-points): 11 s on 4 vCPUs (Intel Xeon).", "BoltzTraP2, band interpolation and Boltzmann transport (8 atoms, 5 bands, 641 irreducible k-points): 10 s on 4 vCPUs (AMD EPYC).", "Together these used 16 vCPU-minutes."]}}